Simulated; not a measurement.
{"formula": "Sr3AgGa2", "space_group": "Cmmm", "property": "orbital make-up of the electronic states", "method": {"name": "r²SCAN, with Löwdin's projections of the states", "program": "our DFT code", "known_error": "In our tests on 61 crystals, our DFT code and VASP agreed within 0.05 eV on a centre and 1 point on a share nine times in ten, but another choice of orbitals often changes a share by 10 to 60% of itself, and typically moves a centre by 0.1 eV, or by 0.3 for an early metal's d and 0.7 for a metal's p."}, "notes": ["Our DFT code projects the states on free atoms' orbitals, made orthogonal by Löwdin's method, and our own script averages over energy, so counts and shares are approximate.", "A shell's centre is the mean energy of the middle 80% of its filled states, over all its element's atoms, and its marks are the means around their 10% and 90% points. Its count includes its share of the bonds, so a formally empty shell has one too.", "Energies are from the Fermi level, and states are counted down to −12 eV, or −17 for Ga 4s and Ga 4p. A shell may have gaps between its marks, so its centre is a mean and needn't be a level. Weight in a distant band can pull a mark far out, and the centre too.", "Densities of states are of both spins, and are converged to about 5%, except beside narrow peaks and in dips. Those at the Fermi level are averaged over about 0.1 eV, so beside a steep edge they take in its tail.", "The rest of the states lies in shells that aren't named, such as most elements' outer s, or in no orbital, as between the atoms. Most metals' empty p shells aren't projected on, so their neighbours' counts and shares take in part of that weight.", "The empty d shell of Sr is projected on for the shares, and not for the counts.", "The d shell of Sr is wide enough to take in part of the neighbours' states, so its weight at the Fermi level can be too high."], "structure": {"cell": {"a": 5.458, "b": 16.455, "c": 3.914}, "sites": [["Sr", "2a", 0, 0, 0], ["Sr", "4i", 0, 0.3343, 0], ["Ag", "2c", 0.5, 0, 0.5], ["Ga", "4j", 0, 0.1716, 0.5]], "relaxed_in": "r²SCAN", "starting_structure": "a guess, made by putting other elements into a known structure and scaling its cell"}, "values": {"filled_shells": {"Ag 4d": {"electrons_per_atom": 9.9, "centre_eV": -4.87, "lower_mark_eV": -5.0, "upper_mark_eV": -4.7}, "Ga 4s": {"electrons_per_atom": 1.7, "centre_eV": -5.73, "lower_mark_eV": -6.6, "upper_mark_eV": -3.3}, "Ga 4p": {"electrons_per_atom": 2.7, "centre_eV": -1.16, "lower_mark_eV": -3.1, "upper_mark_eV": -0.3}}, "states_at_the_fermi_level_per_eV_per_atom": 0.58, "mean_states_per_eV_per_atom_in_ranges_from_the_fermi_level": {"−1.5 to 0 eV": 0.64, "−0.3 to 0 eV": 0.5, "0 to 0.3 eV": 0.61, "0 to 1.5 eV": 0.54}, "shares_at_the_fermi_level_percent": {"Sr 4d": 43, "Ga 4p": 39, "Ga 4s": 2, "Ag 4d": 1, "the rest": 15}, "states_at_the_fermi_level_per_eV_per_atom_of_its_element": {"Sr 4d": 0.49, "Ag 4d": 0.023, "Ga 4s": 0.041, "Ga 4p": 0.68}}, "ground_state": {"method": "r²SCAN", "program": "our DFT code", "energy_above_hull_meV_per_atom": 91, "magnetic_order": "none"}, "notes_on_the_results": {"notes": ["Within 1.5 eV of the Fermi level the density of states, per eV and atom and averaged over about 0.1 eV, is highest (0.94) at −1.05 eV. It stays above half of that from −1.48 to −0.33 eV. Within 1.5 eV of the Fermi level it is lowest (0.43) at the lower end of that range."]}, "run_times": {"this_property": ["Our DFT code, r²SCAN single point with density of states, 2 runs (6 atoms, 441 k-points, 2,873-point k-mesh for the density of states): 22 to 27 s each on 16 vCPUs (AMD EPYC).", "Of these, the runs added for the analysis of the shells (methods run: r²SCAN) used 7.2 vCPU-minutes.", "Of these, the runs added for the analysis of the Fermi level (methods run: r²SCAN) used 5.9 vCPU-minutes.", "A calculation may also rest on runs that weren't added for it."]}}